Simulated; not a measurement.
{"material": "Pmc2₁ AlInN₂(110) [wurtzite (10-10)] on P4/nmm BiOI(001)", "family": "junctions of semiconductors and insulators", "design": {"substrate": "BiOI", "film": "AlInN2", "fit": 1}, "method": "One abrupt interface between two stoichiometric slabs in vacuum, at 0 K, with the film strained to the substrate. Indices are on the axes of each space group's standard setting. Each crystal was relaxed beforehand in r²SCAN+rVV10 in VASP. The learned potential PET-MAD ranked its faces and endings, and with D3 chose the arrangement, and but for magnetic metals and some other magnets set the film's thinning and inner displacements and each slab's far face, which DFT holds as they are. r²SCAN+rVV10 in our DFT code (PAW, 480 eV, dipole correction) relaxed up to 6 Å on each side of the interface, and the same atoms of each slab alone, for up to three pairs of endings. The values are those of the pair with the highest work of separation less the cost of its two cuts, which is the potential's less what the bare slabs gain in DFT. Band edges are those of the unstrained bulk crystals in HSE06, plus any spin–orbit shift, lined up by the atoms' potentials in each slab's middle, and followed to the interface along any field there. The spin–orbit shifts of BiOI are HSE06's own, on that build. They're how far the whole zone's edges move, against the mean potential, when the coupling is turned on. The spin–orbit shifts of AlInN₂ are from r²SCAN in VASP.", "check_against_measurements": {"summary": "The valence offsets were compared with published measurements on 103 pairs, whatever face was measured, and the conduction offsets on 40, many of them derived from measured gaps. They were 0.91 and 0.93 eV off (root mean square). Half of the valence offsets were within 0.38 eV, but 19 missed by over 1 eV, and the worst by 3.9 eV. Sorted afterwards, those with a face that is said to be made neutral by a partly filled plane, or with a warning of a field, did no better than predicting no change, and those with a gap of over 6 eV were about 1.2 eV off. The work and the dipole are unchecked. About a fifth of the library was added after this comparison: most of its magnets, ordered alloys and semimetals, every crystal of over 24 atoms, and those with Pr, Nd or a noble gas.", "properties": {"valence offset": {"bar": "missed, with a mean error in a change of 0.92 eV, against a bar of 0.35 and 1.76 for predicting no change", "least_change_taken_as_resolved": "0.95 eV"}, "conduction offset": {"bar": "missed, with a mean error in a change of 0.70 eV, against a bar of 0.35 and 1.42 for predicting no change", "least_change_taken_as_resolved": "0.95 eV"}}}, "warnings": ["AlInN₂ is a small ordered cell, which stands for a crystal whose mixed atoms are usually disordered. Its gap and band edges may differ from a random one's by a few tenths of an eV.", "Nothing tests how far the two crystals would react in time, or whether this interface could be grown. Other faces, endings or oxygen contents can give very different values."], "caution": "Some of these results are doubtful; see the notes after them.", "substrate": {"formula": "BiOI", "space_group": "P4/nmm", "lattice_lengths_A": [3.995, 3.995, 9.234], "face": "(001)", "cells_in_the_ending": 1, "outer_planes_before_relaxing": "I, Bi at 1.8 Å", "on_the_relaxed_bare_face": "each element's outermost atom lies at a depth of 0.0 Å for I, 1.9 Å for Bi and 3.1 Å for O", "hse06_gap_eV": 1.89, "r2scan_rvv10_gap_without_spin_orbit_coupling_eV": 1.91, "spin_orbit_coupling_included": true, "bare_ionisation_energy_eV": 6.88, "bare_electron_affinity_eV": 4.99}, "film": {"formula": "AlInN2", "space_group": "Pmc2_1", "lattice_lengths_A": [3.288, 5.762, 5.368], "face": "(110)", "cells_in_the_ending": 1, "outer_planes_before_relaxing": "AlInN₂, AlInN₂ at 1.0 Å, AlInN₂ at 2.9 Å", "on_the_relaxed_bare_face": "each element's outermost atom lies at a depth of 0.0 Å for N, 0.1 Å for In and 0.3 Å for Al", "note": "The lattice lengths are the unstrained crystal's, and the bare levels the strained film's.", "hse06_gap_eV": 2.51, "r2scan_rvv10_gap_without_spin_orbit_coupling_eV": 1.75, "spin_orbit_coupling_included": true, "bare_ionisation_energy_eV": 6.12, "bare_electron_affinity_eV": 3.6}, "fit": "3 cells of AlInN₂(110) on 7 of BiOI(001), with [1-1-1] along [120], in 111.7 Å² and 252 atoms; the film is strained by +4.7% and −0.1% in the plane and −1.5% along its normal", "values": {"valence_offset_eV": 1.21, "conduction_offset_eV": 1.83, "work_of_separation_J_per_m2": 0.37, "shortest_distance_across_A": 3.09, "interface_dipole_eV": 0.45, "alignment": "staggered (type II), with the lower conduction edge in BiOI and the higher valence edge in AlInN₂"}, "standard_errors": {}, "definitions": {"valence_offset_eV": "The film's valence edge less the substrate's.", "conduction_offset_eV": "The film's conduction edge less the substrate's.", "work_of_separation_J_per_m2": "The energy to part the interface into two relaxed slabs, with the film still strained.", "shortest_distance_across_A": "The shortest distance between an atom of the substrate and one of the film.", "interface_dipole_eV": "How far joining raises the film's levels against the substrate's, from where a common vacuum level puts them."}, "search": ["the learned potential PET-MAD, with D3's dispersion, relaxed 32 placings, and has a work of separation of 0.43 J/m² for this one", "BiOI ends, before relaxing and in one cell of its face, in I, Bi at 1.8 Å", "AlInN₂ ends, before relaxing and in one cell of its face, in AlInN₂, AlInN₂ at 1.0 Å, AlInN₂ at 2.9 Å", "AlInN₂'s indices are on its ordered cell's axes, and its (110) is the (10-10) face of its parent wurtzite"], "other_endings": [], "bonding": "shortest distance across 3.09 Å (In–I, the film's atom first); contacts within 1.17 times their covalent radii and 0.7 Å of both atoms' shortest: In–I 1.8 per nm² at 3.09–3.25 Å", "structure": {"cell_A": [[3.995, 7.99, 0.0], [-11.984, 3.995, 0.0], [0.0, 0.0, 50.4]], "symbols": "I Bi O O Bi I I Bi O O Bi I I Bi O O Bi I I Bi O O Bi I I Bi O O Bi I I Bi O O Bi I I Bi O O Bi I I Bi O O Bi I I Bi O O Bi I I Bi O O Bi I I Bi O O Bi I I Bi O O Bi I I Bi O O Bi I I Bi O O Bi I N In Al N N Al In N N In Al N N Al In N N In Al N N Al In N N In Al N N Al In N N In Al N N Al In N N In Al N N Al In N N In Al N N Al In N N In Al N N Al In N N In Al N N Al In N N In Al N N Al In N N In Al N N Al In N N In Al N N Al In N N In Al N N Al In N N In Al N N Al In N N In Al N N Al In N N In Al N N Al In N N In Al N N Al In N N In Al N N Al In N N In Al N N Al In N N In Al N N Al In N N In Al N N Al In N", "substrate_atoms": 84, "positions_from_the_learned_potential_A": [[-5.99, 4.0, 7.25], [-7.99, 5.99, 9.11], [-7.99, 3.99, 10.32], [-5.99, 5.99, 10.32], [-5.99, 3.99, 11.54], [-7.99, 5.99, 13.39], [-5.99, 3.99, 16.49], [-7.99, 5.99, 18.33], [-8.0, 4.0, 19.56], [-5.99, 6.0, 19.55], [-5.98, 3.97, 20.78], [-7.89, 5.96, 22.7], [-5.99, 7.99, 7.25], [-7.99, 9.98, 9.11], [-7.99, 7.99, 10.32], [-5.99, 9.99, 10.32], [-5.99, 7.99, 11.54], [-7.99, 9.99, 13.39], [-5.99, 7.99, 16.49], [-7.99, 9.99, 18.33], [-8.01, 7.99, 19.58], [-6.0, 10.0, 19.56], [-5.95, 7.95, 20.75], [-7.96, 10.0, 22.65], [-2.0, 4.0, 7.25], [-4.0, 5.99, 9.11], [-4.0, 3.99, 10.32], [-2.0, 5.99, 10.32], [-2.0, 3.99, 11.54], [-3.99, 5.99, 13.39], [-2.0, 3.99, 16.49], [-3.99, 5.99, 18.33], [-3.98, 3.99, 19.55], [-1.99, 5.98, 19.57], [-2.02, 4.02, 20.77], [-4.02, 6.02, 22.57], [-2.0, 7.99, 7.25], [-4.0, 9.98, 9.11], [-4.0, 7.99, 10.32], [-2.0, 9.99, 10.32], [-2.0, 7.99, 11.54], [-3.99, 9.99, 13.39], [-2.0, 7.99, 16.49], [-3.99, 9.99, 18.33], [-4.0, 7.99, 19.54], [-1.99, 9.98, 19.54], [-2.0, 8.02, 20.77], [-3.98, 9.99, 22.57], [-9.99, 4.0, 7.25], [-0.0, 1.99, 9.11], [3.99, 7.99, 10.32], [-9.99, 5.99, 10.32], [-9.99, 3.99, 11.54], [0.0, 2.0, 13.39], [-9.99, 3.99, 16.49], [0.0, 2.0, 18.33], [-0.01, 0.01, 19.59], [-9.99, 6.0, 19.59], [-9.96, 3.97, 20.76], [-0.01, 1.96, 22.86], [2.0, 4.0, 7.25], [-0.0, 5.99, 9.11], [-0.0, 3.99, 10.32], [2.0, 5.99, 10.32], [2.0, 3.99, 11.54], [0.0, 5.99, 13.39], [2.0, 3.99, 16.49], [0.0, 5.99, 18.33], [0.01, 3.98, 19.6], [1.99, 5.98, 19.61], [-9.99, 7.97, 20.75], [-0.12, 5.96, 22.83], [2.0, 7.99, 7.25], [-4.0, 1.99, 9.11], [-0.0, 7.99, 10.32], [-2.0, 2.0, 10.32], [2.0, 7.99, 11.54], [-3.99, 2.0, 13.39], [2.0, 7.99, 16.49], [-3.99, 2.0, 18.33], [0.01, 7.98, 19.57], [-1.98, 1.99, 19.58], [1.99, 8.03, 20.76], [-4.06, 2.0, 22.62], [-7.28, 9.37, 43.12], [-5.29, 9.83, 43.11], [-4.61, 6.4, 42.9], [-6.26, 5.8, 43.15], [-8.68, 3.79, 42.48], [-6.8, 4.19, 42.4], [-2.11, 8.71, 42.45], [-4.24, 8.13, 42.29], [-7.68, 11.02, 40.48], [-9.52, 3.49, 40.41], [-4.85, 8.06, 40.42], [-6.66, 7.45, 40.38], [-3.73, 6.77, 39.63], [-1.84, 7.15, 39.55], [-6.48, 2.39, 39.57], [-4.62, 9.75, 39.5], [-6.67, 6.0, 37.71], [-4.52, 6.48, 37.66], [-5.19, 9.7, 37.65], [-7.01, 9.1, 37.56], [-4.07, 8.42, 36.82], [-2.19, 8.78, 36.74], [-6.83, 4.04, 36.73], [-8.96, 3.4, 36.69], [-7.0, 7.64, 34.89], [-4.84, 8.12, 34.85], [-9.51, 3.35, 34.84], [-7.34, 10.73, 34.75], [-4.4, 10.06, 34.0], [-6.52, 2.42, 33.93], [-1.83, 7.0, 33.91], [-3.96, 6.37, 33.88], [-7.32, 9.27, 32.08], [-5.17, 9.75, 32.03], [-4.51, 6.31, 32.03], [-6.33, 5.71, 31.94], [-8.72, 3.71, 31.19], [-6.84, 4.06, 31.11], [-2.16, 8.64, 31.1], [-4.29, 8.0, 31.07], [-7.64, 10.91, 29.27], [-9.48, 3.42, 29.19], [-4.81, 7.95, 29.22], [-6.65, 7.36, 29.12], [-3.7, 6.69, 28.38], [-1.83, 7.02, 28.34], [-6.49, 2.32, 28.33], [-4.61, 9.64, 28.32], [-6.56, 5.88, 26.48], [-4.43, 6.43, 26.31], [-5.09, 9.6, 26.41], [-6.92, 9.0, 26.29], [-3.97, 8.37, 25.63], [-2.23, 8.66, 25.87], [-6.91, 3.93, 25.62], [-8.88, 3.32, 25.72], [-0.62, 4.05, 43.12], [1.37, 4.5, 43.11], [-9.94, 5.07, 42.9], [-11.59, 4.47, 43.15], [1.97, 6.45, 42.48], [-8.13, 10.85, 42.4], [-7.44, 7.38, 42.45], [-9.57, 6.8, 42.29], [-1.02, 5.69, 40.48], [1.13, 6.15, 40.41], [-10.18, 6.73, 40.42], [0.0, 2.12, 40.38], [-9.05, 5.44, 39.63], [-7.17, 5.82, 39.55], [-7.81, 9.05, 39.57], [2.03, 4.42, 39.5], [-0.01, 0.68, 37.71], [-9.84, 5.15, 37.66], [1.47, 4.37, 37.65], [-0.35, 3.77, 37.56], [-9.4, 7.09, 36.82], [-7.52, 7.45, 36.74], [-8.17, 10.7, 36.73], [1.69, 6.07, 36.69], [-0.34, 2.31, 34.89], [-10.17, 6.78, 34.85], [1.15, 6.01, 34.84], [-0.68, 5.4, 34.75], [2.26, 4.73, 34.0], [-7.85, 9.08, 33.93], [-7.16, 5.67, 33.91], [-9.29, 5.04, 33.88], [-0.67, 3.95, 32.08], [1.49, 4.42, 32.03], [-9.83, 4.98, 32.03], [-11.66, 4.38, 31.94], [1.93, 6.37, 31.19], [-8.18, 10.72, 31.11], [-7.49, 7.31, 31.1], [-9.62, 6.67, 31.07], [-0.98, 5.58, 29.27], [1.17, 6.09, 29.18], [-10.14, 6.62, 29.22], [0.01, 2.04, 29.12], [-9.03, 5.36, 28.38], [-7.16, 5.69, 28.35], [-7.84, 8.97, 28.33], [2.04, 4.31, 28.34], [0.08, 0.55, 26.47], [-9.79, 5.11, 26.32], [1.57, 4.28, 26.42], [-0.26, 3.69, 26.27], [-9.31, 7.04, 25.65], [-7.57, 7.31, 25.85], [-8.19, 10.58, 25.58], [1.82, 6.0, 25.79], [-5.95, 2.72, 43.12], [-3.95, 3.17, 43.11], [0.71, 7.73, 42.9], [-0.94, 7.13, 43.15], [-3.36, 5.12, 42.48], [-1.47, 5.52, 42.4], [-0.78, 2.06, 42.45], [-2.91, 1.47, 42.29], [-6.35, 4.36, 40.48], [-4.2, 4.82, 40.41], [-3.52, 1.4, 40.42], [-1.33, 8.78, 40.38], [1.6, 8.1, 39.63], [-0.51, 0.49, 39.55], [-1.15, 3.72, 39.57], [-3.29, 3.09, 39.5], [-1.34, 7.33, 37.71], [0.81, 7.81, 37.66], [-3.85, 3.04, 37.65], [-5.68, 2.44, 37.56], [-2.74, 1.77, 36.82], [-0.86, 2.12, 36.74], [-1.51, 5.37, 36.73], [-3.64, 4.73, 36.69], [-1.67, 8.97, 34.89], [-3.51, 1.46, 34.85], [-4.18, 4.68, 34.84], [-6.01, 4.07, 34.75], [-3.07, 3.4, 34.0], [-1.19, 3.76, 33.93], [-0.5, 0.35, 33.91], [1.36, 7.7, 33.88], [-5.99, 2.61, 32.08], [-3.84, 3.09, 32.03], [0.82, 7.64, 32.03], [-1.01, 7.04, 31.94], [-3.4, 5.04, 31.19], [-1.52, 5.39, 31.11], [-0.83, 1.98, 31.1], [-2.96, 1.35, 31.07], [-6.3, 4.26, 29.28], [-4.15, 4.75, 29.19], [-3.48, 1.3, 29.22], [-1.32, 8.69, 29.12], [1.62, 8.03, 28.39], [-0.51, 0.37, 28.33], [-1.17, 3.64, 28.29], [-3.29, 2.98, 28.32], [-1.24, 7.22, 26.48], [0.89, 7.79, 26.33], [-3.73, 2.96, 26.4], [-5.59, 2.37, 26.26], [-2.63, 1.71, 25.63], [-0.87, 1.99, 25.74], [-1.5, 5.27, 25.53], [-3.47, 4.67, 25.71]], "relaxed_positions_A": [[-5.99, 4.0, 7.25], [-7.99, 5.99, 9.11], [-7.99, 3.99, 10.32], [-5.99, 5.99, 10.32], [-5.99, 3.99, 11.54], [-7.99, 5.99, 13.39], [-5.99, 3.99, 16.49], [-7.99, 5.99, 18.33], [-8.0, 4.0, 19.54], [-5.99, 6.0, 19.53], [-5.99, 3.96, 20.78], [-7.93, 5.96, 22.62], [-5.99, 7.99, 7.25], [-7.99, 9.98, 9.11], [-7.99, 7.99, 10.32], [-5.99, 9.99, 10.32], [-5.99, 7.99, 11.54], [-7.99, 9.99, 13.39], [-5.99, 7.99, 16.49], [-7.99, 9.99, 18.33], [-8.02, 7.99, 19.56], [-6.0, 10.0, 19.54], [-5.95, 7.94, 20.75], [-7.96, 9.99, 22.61], [-2.0, 4.0, 7.25], [-4.0, 5.99, 9.11], [-4.0, 3.99, 10.32], [-2.0, 5.99, 10.32], [-2.0, 3.99, 11.54], [-3.99, 5.99, 13.39], [-2.0, 3.99, 16.49], [-3.99, 5.99, 18.33], [-3.98, 3.99, 19.54], [-1.99, 5.98, 19.55], [-2.02, 4.03, 20.77], [-4.03, 6.02, 22.56], [-2.0, 7.99, 7.25], [-4.0, 9.98, 9.11], [-4.0, 7.99, 10.32], [-2.0, 9.99, 10.32], [-2.0, 7.99, 11.54], [-3.99, 9.99, 13.39], [-2.0, 7.99, 16.49], [-3.99, 9.99, 18.33], [-4.0, 7.99, 19.53], [-2.0, 9.98, 19.52], [-1.99, 8.02, 20.78], [-3.99, 9.99, 22.55], [-9.99, 4.0, 7.25], [-0.0, 1.99, 9.11], [3.99, 7.99, 10.32], [-9.99, 5.99, 10.32], [-9.99, 3.99, 11.54], [0.0, 2.0, 13.39], [-9.99, 3.99, 16.49], [0.0, 2.0, 18.33], [-0.02, 0.0, 19.57], [-10.0, 6.0, 19.57], [-9.96, 3.96, 20.76], [-0.01, 1.98, 22.73], [2.0, 4.0, 7.25], [-0.0, 5.99, 9.11], [-0.0, 3.99, 10.32], [2.0, 5.99, 10.32], [2.0, 3.99, 11.54], [0.0, 5.99, 13.39], [2.0, 3.99, 16.49], [0.0, 5.99, 18.33], [0.01, 3.99, 19.58], [1.99, 5.98, 19.58], [-9.99, 7.97, 20.75], [-0.09, 5.98, 22.75], [2.0, 7.99, 7.25], [-4.0, 1.99, 9.11], [-0.0, 7.99, 10.32], [-2.0, 2.0, 10.32], [2.0, 7.99, 11.54], [-3.99, 2.0, 13.39], [2.0, 7.99, 16.49], [-3.99, 2.0, 18.33], [0.01, 7.98, 19.56], [-1.99, 1.99, 19.57], [2.0, 8.03, 20.76], [-4.06, 2.01, 22.61], [-7.26, 9.37, 43.13], [-5.27, 9.83, 43.11], [-4.6, 6.4, 42.9], [-6.25, 5.8, 43.16], [-8.67, 3.79, 42.49], [-6.78, 4.19, 42.4], [-2.1, 8.71, 42.46], [-4.23, 8.13, 42.3], [-7.66, 11.02, 40.49], [-9.51, 3.49, 40.42], [-4.84, 8.06, 40.42], [-6.64, 7.45, 40.39], [-3.71, 6.77, 39.64], [-1.83, 7.15, 39.56], [-6.46, 2.39, 39.57], [-4.61, 9.75, 39.51], [-6.65, 6.0, 37.71], [-4.5, 6.48, 37.67], [-5.17, 9.7, 37.66], [-6.99, 9.09, 37.57], [-4.06, 8.42, 36.82], [-2.18, 8.78, 36.75], [-6.82, 4.04, 36.73], [-8.95, 3.4, 36.7], [-6.98, 7.64, 34.9], [-4.83, 8.11, 34.85], [-9.49, 3.34, 34.85], [-7.32, 10.73, 34.76], [-4.38, 10.06, 34.01], [-6.5, 2.42, 33.93], [-1.82, 7.0, 33.92], [-3.95, 6.37, 33.89], [-7.31, 9.27, 32.09], [-5.16, 9.75, 32.04], [-4.49, 6.31, 32.03], [-6.32, 5.71, 31.94], [-8.71, 3.7, 31.2], [-6.83, 4.06, 31.12], [-2.15, 8.64, 31.11], [-4.28, 8.0, 31.07], [-7.63, 10.91, 29.28], [-9.47, 3.43, 29.19], [-4.8, 7.96, 29.22], [-6.63, 7.36, 29.12], [-3.69, 6.7, 28.38], [-1.82, 7.02, 28.35], [-6.48, 2.31, 28.34], [-4.6, 9.64, 28.3], [-6.56, 5.88, 26.49], [-4.44, 6.45, 26.32], [-5.08, 9.61, 26.39], [-6.92, 9.01, 26.29], [-3.97, 8.37, 25.57], [-2.24, 8.65, 25.88], [-6.9, 3.93, 25.65], [-8.88, 3.34, 25.69], [-0.6, 4.05, 43.13], [1.39, 4.5, 43.11], [-9.92, 5.07, 42.9], [-11.58, 4.47, 43.16], [1.99, 6.45, 42.49], [-8.12, 10.85, 42.4], [-7.42, 7.38, 42.46], [-9.55, 6.79, 42.3], [-1.0, 5.69, 40.49], [1.14, 6.15, 40.42], [-10.16, 6.73, 40.42], [0.02, 2.12, 40.39], [-9.04, 5.44, 39.64], [-7.15, 5.82, 39.56], [-7.8, 9.05, 39.57], [2.05, 4.42, 39.51], [0.0, 0.67, 37.71], [-9.83, 5.15, 37.67], [1.49, 4.37, 37.66], [-0.34, 3.77, 37.57], [-9.38, 7.09, 36.82], [-7.51, 7.45, 36.75], [-8.15, 10.7, 36.73], [1.7, 6.06, 36.7], [-0.32, 2.31, 34.9], [-10.16, 6.78, 34.85], [1.16, 6.01, 34.85], [-0.66, 5.4, 34.76], [2.27, 4.73, 34.01], [-7.83, 9.08, 33.93], [-7.14, 5.67, 33.92], [-9.28, 5.04, 33.89], [-0.65, 3.94, 32.09], [1.5, 4.42, 32.04], [-9.82, 4.98, 32.03], [-11.64, 4.38, 31.94], [1.95, 6.37, 31.2], [-8.16, 10.72, 31.12], [-7.47, 7.31, 31.11], [-9.6, 6.67, 31.07], [-0.97, 5.58, 29.28], [1.18, 6.09, 29.19], [-10.13, 6.62, 29.22], [0.02, 2.04, 29.12], [-9.02, 5.37, 28.38], [-7.15, 5.69, 28.36], [-7.82, 8.97, 28.34], [2.06, 4.31, 28.32], [0.08, 0.56, 26.48], [-9.79, 5.13, 26.31], [1.57, 4.29, 26.4], [-0.26, 3.69, 26.27], [-9.3, 7.05, 25.59], [-7.57, 7.32, 25.88], [-8.21, 10.58, 25.63], [1.79, 6.01, 25.74], [-5.93, 2.71, 43.13], [-3.94, 3.17, 43.11], [0.73, 7.73, 42.9], [-0.92, 7.13, 43.16], [-3.34, 5.12, 42.49], [-1.46, 5.52, 42.4], [-0.77, 2.06, 42.46], [-2.89, 1.47, 42.3], [-6.33, 4.36, 40.49], [-4.18, 4.82, 40.42], [-3.51, 1.4, 40.42], [-1.31, 8.78, 40.39], [1.62, 8.1, 39.64], [-0.5, 0.49, 39.56], [-1.14, 3.72, 39.57], [-3.28, 3.09, 39.51], [-1.33, 7.33, 37.71], [0.82, 7.81, 37.67], [-3.84, 3.04, 37.66], [-5.66, 2.44, 37.57], [-2.73, 1.77, 36.82], [-0.85, 2.12, 36.75], [-1.49, 5.37, 36.73], [-3.62, 4.73, 36.7], [-1.65, 8.97, 34.9], [-3.5, 1.46, 34.85], [-4.16, 4.68, 34.85], [-5.99, 4.07, 34.76], [-3.05, 3.4, 34.01], [-1.17, 3.75, 33.93], [-0.49, 0.35, 33.92], [1.38, 7.7, 33.89], [-5.98, 2.61, 32.09], [-3.82, 3.09, 32.04], [0.83, 7.64, 32.03], [-0.99, 7.04, 31.94], [-3.38, 5.04, 31.2], [-1.5, 5.39, 31.12], [-0.81, 1.98, 31.11], [-2.94, 1.35, 31.07], [-6.29, 4.26, 29.28], [-4.14, 4.76, 29.19], [-3.46, 1.3, 29.22], [-1.31, 8.69, 29.12], [1.64, 8.04, 28.39], [-0.5, 0.37, 28.34], [-1.16, 3.64, 28.32], [-3.27, 2.98, 28.31], [-1.24, 7.22, 26.49], [0.88, 7.79, 26.33], [-3.74, 2.96, 26.39], [-5.59, 2.37, 26.27], [-2.64, 1.72, 25.58], [-0.89, 1.99, 25.8], [-1.52, 5.27, 25.58], [-3.5, 4.67, 25.68]], "largest_force_eV_per_A": 0.049}, "notes_on_the_results": {"warnings": ["The comparison with measurements had no search of the whole zone, and took every spin–orbit shift from r²SCAN, so it doesn't test how the edges of BiOI are found here."]}, "run_times": ["structure search with the learned potential PET-MAD and D3 (252 atoms): 592 s on 16 vCPUs (AMD EPYC).", "r²SCAN+rVV10 potentials and edges of a bulk crystal in our DFT code, 2 runs (6 to 8 atoms): 5 to 7 s each on 16 vCPUs (AMD EPYC).", "HSE06 band edges of a bulk crystal in our DFT code, 2 runs (6 to 8 atoms): 9 s each on 16 vCPUs (AMD EPYC, Intel Xeon).", "r²SCAN+rVV10 relaxation of a slab in our DFT code, 3 runs (84 to 252 atoms): 54 to 956 s each on 16 vCPUs (AMD EPYC, Intel Xeon).", "r²SCAN+rVV10 single point of a slab in our DFT code, 3 runs (84 to 252 atoms): 33 to 627 s each on 16 vCPUs (AMD EPYC).", "HSE06 band edges of BiOI, at listed points and over the zone, in our DFT code (6 atoms): 17 s on 16 vCPUs (Intel Xeon).", "HSE06 band edges of BiOI over the zone, without and with spin–orbit coupling, each started from r²SCAN, in our DFT code (6 atoms): 41 s on 16 vCPUs (Intel Xeon).", "HSE06 band edges of AlInN₂, at listed points and over the zone, in our DFT code (8 atoms): 13 s on 16 vCPUs (Intel Xeon)."]}